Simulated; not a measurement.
{"material": "P4/mcc TaTe₄(100) on P2₁/m V₂O₅(001)", "family": "metals on semiconductors and insulators", "design": {"substrate": "V2O5", "film": "TaTe4", "fit": 1}, "method": "One abrupt interface between two stoichiometric slabs in vacuum, at 0 K, with the film strained to the substrate. Indices are on the axes of each space group's standard setting. Each crystal was relaxed beforehand in r²SCAN+rVV10 in VASP. The learned potential PET-MAD ranked its faces and endings, and with D3 chose the arrangement, and but for magnetic metals and some other magnets set the film's thinning and inner displacements and each slab's far face, which DFT holds as they are. r²SCAN+rVV10 in our DFT code (PAW, 480 eV, dipole correction) relaxed up to 6 Å on each side of the interface, and the same atoms of each slab alone, for up to three pairs of endings. The values are those of the pair with the highest work of separation less the cost of its two cuts, which is the potential's less what the bare slabs gain in DFT. Band edges are those of the unstrained bulk crystals in HSE06, plus any spin–orbit shift from r²SCAN in VASP, lined up by the atoms' potentials in each slab's middle, and followed to the interface along any field there.", "check_against_measurements": {"summary": "The barriers were compared with published measurements on 249 pairs, whatever face was measured and with a pair's two barriers related by its measured gap, and were 0.45 eV off for electrons and 0.53 for holes (root mean square), with the largest misses on wide gaps. Their differences between two substrates under one metal beat predicting none, though for electrons only narrowly without the gaps of over 5 eV, but those between two metals on one substrate didn't: they were 0.44 eV off against 0.38, though 70% of those measured at 0.2 eV or more had the right sign. The works were compared with those of 62 pairs, mostly from liquid drops on ceramics or glass and then raised by 28% (the median by which the solid metals' calculated surface energies exceed their liquids' measured surface tensions), and were 0.76 J/m² too high on average, most of all on nitrides, SiC and diamond, and their differences were worse than predicting none (1.04 against 0.54 J/m²). The dipole is unchecked. Where two metals' barriers were calculated to differ by 0.65 eV or more, the measured difference was typically a third of that, so a ranking of metals is the calculation's, and may not hold in real contacts. The 25 electron barriers that were calculated at 0.6 eV or less, with 1.5 eV or more for holes, were 0.5 eV too low on average. About a fifth of the library was added after this comparison: most of its magnets, ordered alloys and semimetals, every crystal of over 24 atoms, and those with Pr, Nd or a noble gas. Eleven electron barriers with those metals, seven of them Cr's, were then 0.77 eV off, or 0.43 without Cr on BN, which was 2.2 eV too low. Three more were stopped unfinished.", "properties": {"electron barrier": {"bar": "missed, with an error in a change of substrate of 0.63 eV, against a bar of 0.40 and 1.31 for predicting no change", "least_change_taken_as_resolved": "0.65 eV"}, "hole barrier": {"bar": "missed, with an error in a change of substrate of 0.80 eV, against a bar of 0.40 and 1.71 for predicting no change", "least_change_taken_as_resolved": "0.8 eV"}}, "failed": {"a barrier's change between two metals on one substrate": "an error of 0.44 eV, against a bar of 0.40 and 0.38 for predicting no change", "work of separation": "an error in a change of 1.04 J/m², against a bar of 0.45 and 0.54 for predicting no change"}}, "known_limit": "Against measurements of liquid metals on crystals with a gap, this method's works of separation did worse than predicting no change. They are those of ideal, clean faces, and can be many times the measured ones, above all on diamond, SiC and nitrides.", "warnings": ["Nothing tests how far the two crystals would react in time, or whether this interface could be grown. Other faces, endings or oxygen contents can give very different values."], "caution": "Some of these results are doubtful; see the notes after them.", "substrate": {"formula": "V2O5", "space_group": "P2_1/m", "lattice_lengths_A": [6.248, 3.549, 6.996], "face": "(001)", "cells_in_the_ending": 1, "outer_planes_before_relaxing": "O, VO at 1.5 Å, O₂ at 2.2 Å, V at 2.8 Å", "on_the_relaxed_bare_face": "each element's outermost atom lies at a depth of 0.0 Å for O and 1.5 Å for V", "hse06_gap_eV": 2.83, "r2scan_rvv10_gap_without_spin_orbit_coupling_eV": 1.75, "spin_orbit_coupling_included": false, "bare_ionisation_energy_eV": 9.77, "bare_electron_affinity_eV": 6.94}, "film": {"formula": "TaTe4", "space_group": "P4/mcc", "lattice_lengths_A": [6.552, 6.552, 6.866], "face": "(100)", "cells_in_the_ending": 1, "outer_planes_before_relaxing": "Te₂, Te₂ at 1.2 Å, Ta₂ at 2.1 Å", "on_the_relaxed_bare_face": "each element's outermost atom lies at a depth of 0.0 Å for Te and 2.2 Å for Ta", "note": "The lattice lengths are the unstrained crystal's, and the bare levels the strained film's.", "bare_work_function_eV": 4.92}, "fit": "1 cell of TaTe₄(100) on 2 of V₂O₅(001), with [010] along [100], in 44.4 Å² and 104 atoms; the film is strained by +3.4% and −4.6% in the plane and +1.0% along its normal", "values": {"electron_barrier_eV": 0.38, "hole_barrier_eV": 2.45, "work_of_separation_J_per_m2": 0.5, "shortest_distance_across_A": 3.18, "interface_dipole_eV": -2.4}, "standard_errors": {"electron_barrier_eV": 0.2, "hole_barrier_eV": 0.2, "interface_dipole_eV": 0.2}, "definitions": {"electron_barrier_eV": "The substrate's conduction edge less the Fermi level.", "hole_barrier_eV": "The Fermi level less the substrate's valence edge.", "work_of_separation_J_per_m2": "The energy to part the interface into two relaxed slabs, with the film still strained.", "shortest_distance_across_A": "The shortest distance between an atom of the substrate and one of the film.", "interface_dipole_eV": "How far joining raises the film's levels against the substrate's, from where a common vacuum level puts them.", "standard_errors": "Rough allowances for tied endings, a field in a slab, charge in r²SCAN's bands or a semimetal's gap on the k-mesh. They aren't statistical, and leave out the method's own error."}, "search": ["the learned potential PET-MAD, with D3's dispersion, relaxed 32 placings, and has a work of separation of 0.58 J/m² for this one", "V₂O₅ ends, before relaxing and in one cell of its face, in O, VO at 1.5 Å, O₂ at 2.2 Å, V at 2.8 Å", "TaTe₄ ends, before relaxing and in one cell of its face, in Te₂, Te₂ at 1.2 Å, Ta₂ at 2.1 Å"], "other_endings": [], "bonding": "shortest distance across 3.18 Å (Te–O, the film's atom first); contacts within 1.17 times their covalent radii and 0.7 Å of both atoms' shortest: none", "structure": {"cell_A": [[0.0, 6.248, 0.0], [-7.098, 0.0, 0.0], [0.0, 0.0, 48.0]], "symbols": "O O V O O V O O V O O V O O O O V O O V O O V O O V O O O O V O O V O O V O O V O O O O V O O V O O V O O V O O O O V O O V O O V O O V O O O O V O O V O O V O O V O O Te Te Te Te Ta Ta Te Te Te Te Te Te Te Te Ta Ta Te Te Te Te", "substrate_atoms": 84, "positions_from_the_learned_potential_A": [[-0.88, 1.88, 7.43], [-0.89, 5.88, 8.81], [-0.89, 1.48, 8.94], [-2.66, 1.51, 9.55], [-0.89, 3.38, 9.68], [-0.89, 4.91, 10.23], [-2.66, 5.21, 10.7], [-0.89, 0.82, 11.18], [-2.67, 1.13, 11.62], [-2.66, 2.66, 12.15], [-0.89, 4.53, 12.32], [-2.66, 4.57, 12.93], [-2.66, 0.15, 13.05], [-0.89, 1.95, 14.42], [-2.66, 4.15, 14.43], [-0.89, 5.95, 15.81], [-0.89, 1.55, 15.95], [-2.66, 1.56, 16.55], [-0.89, 3.43, 16.7], [-0.89, 4.97, 17.23], [-2.66, 5.29, 17.71], [-0.89, 0.85, 18.15], [-2.66, 1.16, 18.62], [-2.66, 2.71, 19.15], [-0.89, 4.58, 19.31], [-2.66, 4.58, 19.91], [-2.66, 0.19, 20.05], [-0.89, 1.99, 21.42], [-2.66, 4.18, 21.43], [-0.89, 6.02, 22.82], [-0.89, 1.61, 22.93], [-2.66, 1.63, 23.56], [-0.89, 3.5, 23.7], [-0.89, 5.03, 24.22], [-2.66, 5.34, 24.7], [-0.89, 0.96, 25.19], [-2.66, 1.29, 25.58], [-2.66, 2.8, 26.17], [-0.89, 4.67, 26.3], [-2.67, 4.74, 26.88], [-2.65, 0.29, 27.06], [-2.67, 4.3, 28.41], [-4.43, 1.88, 7.43], [-4.44, 5.88, 8.81], [-4.43, 1.48, 8.94], [-6.21, 1.51, 9.55], [-4.44, 3.38, 9.68], [-4.44, 4.91, 10.23], [-6.21, 5.21, 10.7], [-4.44, 0.82, 11.18], [-6.21, 1.13, 11.62], [-6.21, 2.66, 12.15], [-4.44, 4.53, 12.32], [-6.21, 4.57, 12.93], [-6.21, 0.15, 13.05], [-4.44, 1.95, 14.42], [-6.21, 4.15, 14.43], [-4.44, 5.95, 15.81], [-4.44, 1.55, 15.95], [-6.21, 1.56, 16.55], [-4.44, 3.43, 16.7], [-4.44, 4.97, 17.23], [-6.21, 5.29, 17.71], [-4.44, 0.85, 18.15], [-6.21, 1.16, 18.62], [-6.21, 2.71, 19.15], [-4.44, 4.58, 19.31], [-6.21, 4.58, 19.91], [-6.21, 0.19, 20.05], [-4.44, 1.99, 21.42], [-6.21, 4.18, 21.43], [-4.44, 6.02, 22.82], [-4.44, 1.61, 22.93], [-6.21, 1.63, 23.56], [-4.44, 3.5, 23.7], [-4.44, 5.03, 24.23], [-6.21, 5.34, 24.7], [-4.44, 0.97, 25.19], [-6.21, 1.29, 25.58], [-6.22, 2.8, 26.17], [-4.44, 4.67, 26.3], [-6.22, 4.74, 26.88], [-6.21, 0.29, 27.06], [-6.22, 4.3, 28.41], [-0.9, 0.63, 40.56], [-4.45, 1.97, 40.57], [-0.91, 3.33, 39.48], [-4.46, 5.52, 39.47], [-2.68, 1.3, 38.37], [-6.22, 1.3, 38.37], [-0.9, 5.49, 37.44], [-4.45, 3.36, 37.44], [-0.91, 2.31, 36.27], [-4.46, 0.29, 36.26], [-0.89, 0.29, 34.13], [-4.44, 2.3, 34.12], [-0.89, 3.38, 32.93], [-4.44, 5.48, 32.92], [-2.64, 1.31, 32.02], [-6.23, 1.3, 32.02], [-0.89, 5.55, 30.89], [-4.44, 3.3, 30.9], [-0.89, 1.95, 29.82], [-4.44, 0.62, 29.88]], "relaxed_positions_A": [[-0.88, 1.88, 7.43], [-0.89, 5.88, 8.81], [-0.89, 1.48, 8.94], [-2.66, 1.51, 9.55], [-0.89, 3.38, 9.68], [-0.89, 4.91, 10.23], [-2.66, 5.21, 10.7], [-0.89, 0.82, 11.18], [-2.67, 1.13, 11.62], [-2.66, 2.66, 12.15], [-0.89, 4.53, 12.32], [-2.66, 4.57, 12.93], [-2.66, 0.15, 13.05], [-0.89, 1.95, 14.42], [-2.66, 4.15, 14.43], [-0.89, 5.95, 15.81], [-0.89, 1.55, 15.95], [-2.66, 1.56, 16.55], [-0.89, 3.43, 16.7], [-0.89, 4.97, 17.23], [-2.66, 5.29, 17.71], [-0.89, 0.85, 18.15], [-2.66, 1.16, 18.62], [-2.66, 2.71, 19.15], [-0.89, 4.58, 19.31], [-2.66, 4.58, 19.91], [-2.66, 0.19, 20.05], [-0.89, 1.99, 21.42], [-2.66, 4.18, 21.43], [-0.89, 6.0, 22.81], [-0.89, 1.61, 22.93], [-2.66, 1.61, 23.54], [-0.89, 3.48, 23.69], [-0.89, 5.02, 24.22], [-2.66, 5.33, 24.7], [-0.89, 0.92, 25.16], [-2.66, 1.23, 25.6], [-2.66, 2.75, 26.18], [-0.89, 4.64, 26.3], [-2.66, 4.66, 26.88], [-2.66, 0.25, 27.04], [-2.66, 4.26, 28.42], [-4.43, 1.88, 7.43], [-4.44, 5.88, 8.81], [-4.43, 1.48, 8.94], [-6.21, 1.51, 9.55], [-4.44, 3.38, 9.68], [-4.44, 4.91, 10.23], [-6.21, 5.21, 10.7], [-4.44, 0.82, 11.18], [-6.21, 1.13, 11.62], [-6.21, 2.66, 12.15], [-4.44, 4.53, 12.32], [-6.21, 4.57, 12.93], [-6.21, 0.15, 13.05], [-4.44, 1.95, 14.42], [-6.21, 4.15, 14.43], [-4.44, 5.95, 15.81], [-4.44, 1.55, 15.95], [-6.21, 1.56, 16.55], [-4.44, 3.43, 16.7], [-4.44, 4.97, 17.23], [-6.21, 5.29, 17.71], [-4.44, 0.85, 18.15], [-6.21, 1.16, 18.62], [-6.21, 2.71, 19.15], [-4.44, 4.58, 19.31], [-6.21, 4.58, 19.91], [-6.21, 0.19, 20.05], [-4.44, 1.99, 21.42], [-6.21, 4.18, 21.43], [-4.44, 6.0, 22.81], [-4.44, 1.61, 22.93], [-6.21, 1.61, 23.54], [-4.44, 3.48, 23.69], [-4.44, 5.02, 24.22], [-6.21, 5.33, 24.7], [-4.44, 0.91, 25.16], [-6.21, 1.23, 25.6], [-6.21, 2.75, 26.18], [-4.44, 4.64, 26.3], [-6.21, 4.66, 26.88], [-6.22, 0.25, 27.04], [-6.21, 4.26, 28.42], [-0.88, 0.61, 40.62], [-4.43, 1.96, 40.63], [-0.88, 3.32, 39.54], [-4.43, 5.51, 39.53], [-2.65, 1.29, 38.43], [-6.2, 1.29, 38.43], [-0.88, 5.47, 37.5], [-4.43, 3.35, 37.5], [-0.88, 2.3, 36.33], [-4.43, 0.27, 36.32], [-0.89, 0.31, 34.08], [-4.44, 2.25, 34.08], [-0.89, 3.34, 32.91], [-4.44, 5.47, 32.92], [-2.67, 1.28, 31.98], [-6.21, 1.28, 31.98], [-0.89, 5.54, 30.84], [-4.44, 3.28, 30.86], [-0.89, 1.93, 29.78], [-4.44, 0.63, 29.79]], "largest_force_eV_per_A": 0.056}, "notes_on_the_results": {"warnings": ["The Fermi level has reached r²SCAN's own conduction band, whose carriers hold it back, so the barriers are less sure. The edges are read just behind the relaxed atoms."]}, "run_times": ["structure search with the learned potential PET-MAD and D3 (104 atoms): 288 s on 16 vCPUs (AMD EPYC).", "r²SCAN+rVV10 potentials and edges of a bulk crystal in our DFT code (14 atoms): 6 s on 16 vCPUs (AMD EPYC).", "HSE06 band edges of a bulk crystal in our DFT code (14 atoms): 11 s on 16 vCPUs (AMD EPYC).", "r²SCAN+rVV10 relaxation of a slab in our DFT code, 3 runs (20 to 104 atoms): 32 to 980 s each on 16 vCPUs (AMD EPYC, Intel Xeon).", "r²SCAN+rVV10 single point of a slab in our DFT code, 3 runs (20 to 104 atoms): 69 to 608 s each on 16 vCPUs (Intel Xeon)."]}